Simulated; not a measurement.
{"series": "Ordered monolayers: R–COOH → RCOO* + ½ H₂; bare Rh(111); 3.22 molecules per nm²", "what_changes": "the tail", "about": "These values are gathered from the members' own records, and the series may have further members that aren't given here. A pair of members is compared in the methods that have both. The methods disagree on it if two put it in opposite orders, each by more than any stated margin, and it's otherwise too close to tell if one is within that margin. Signs are counted likewise. A percentage is null where the mean size is within the margin. Agreement between methods doesn't show that they're right.", "quantities": [{"quantity": "the energy of the equation, per molecule, in eV", "methods_and_checks": ["Plane-wave PAW DFT in VASP 6.6.1, at 0 K with no vibrations. rev-vdW-DF2 relaxed the structures, and r²SCAN+rVV10, optB88-vdW and BEEF-vdW are single points on those. These calculations missed our marks against measured monolayers, as their changes of work function are off by 69 to 87%, mostly too negative, and their energies are unchecked. A second, harder search of 55 random layers found a packing over 0.1 eV lower for 3 of them, by up to 0.3 eV (16%). It moved their changes of work function, which depend strongly on the packing, by about 0.14 eV (12%) on average, and by up to 1.6 eV."], "members": [{"member": "R = 1H,1H,2H,2H-perfluorohexyl", "rev-vdW-DF2": -1.25, "r²SCAN+rVV10": -1.54, "optB88-vdW": -1.58, "BEEF-vdW": -1.02}, {"member": "R = pentafluorophenyl", "note": "This layer is overcrowded: in rev-vdW-DF2 that of 2.68 per nm², at -1.65 eV a molecule, is lower even per area. A ring has leant over, and binds the metal through its own carbons, so its values are unlike an upright layer's, which in BEEF-vdW is often the lower.", "rev-vdW-DF2": -1.36, "r²SCAN+rVV10": -1.79, "optB88-vdW": -1.46, "BEEF-vdW": -0.45}, {"member": "R = phenyl", "note": "A ring has leant over, and binds the metal through its own carbons, so its values are unlike an upright layer's, which in BEEF-vdW is often the lower.", "rev-vdW-DF2": -1.75, "r²SCAN+rVV10": -2.12, "optB88-vdW": -1.74, "BEEF-vdW": -0.82}, {"member": "R = benzyl", "note": "A ring has leant over, and binds the metal through its own carbons, so its values are unlike an upright layer's, which in BEEF-vdW is often the lower.", "rev-vdW-DF2": -1.95, "r²SCAN+rVV10": -2.27, "optB88-vdW": -2.02, "BEEF-vdW": -1.0}, {"member": "R = 1H,1H,2H,2H-perfluorodecyl", "rev-vdW-DF2": -1.46, "r²SCAN+rVV10": -1.82, "optB88-vdW": -1.99, "BEEF-vdW": -1.39}, {"member": "R = 12,12,12-trifluorododecyl", "rev-vdW-DF2": -1.75, "r²SCAN+rVV10": -1.98, "optB88-vdW": -2.26, "BEEF-vdW": -1.42}, {"member": "R = biphenyl-4-yl", "rev-vdW-DF2": -1.35, "r²SCAN+rVV10": -1.58, "optB88-vdW": -1.68, "BEEF-vdW": -0.99}], "agreement": {"margin": 0.1, "all methods": {"on_each_member's_sign": {"agree": 7, "disagree": 0}, "on_each_pair's_order": {"agree": 8, "disagree": 8, "too_close_to_tell": 5}}, "r²SCAN+rVV10 against rev-vdW-DF2": {"on_each_member's_sign": {"agree": 7, "disagree": 0}, "on_each_pair's_order": {"agree": 17, "disagree": 0, "too_close_to_tell": 4}, "mean_difference": -0.319, "mean_absolute_difference_as_percent_of_the_mean_size": 20.5, "mean_absolute_difference_in_changes_between_members_as_percent_of_their_mean_size": 28.9}, "optB88-vdW against rev-vdW-DF2": {"on_each_member's_sign": {"agree": 7, "disagree": 0}, "on_each_pair's_order": {"agree": 12, "disagree": 3, "too_close_to_tell": 6}, "mean_difference": -0.266, "mean_absolute_difference_as_percent_of_the_mean_size": 17.3, "mean_absolute_difference_in_changes_between_members_as_percent_of_their_mean_size": 83.0}, "BEEF-vdW against rev-vdW-DF2": {"on_each_member's_sign": {"agree": 7, "disagree": 0}, "on_each_pair's_order": {"agree": 8, "disagree": 6, "too_close_to_tell": 7}, "mean_difference": 0.54, "mean_absolute_difference_as_percent_of_the_mean_size": 34.8, "mean_absolute_difference_in_changes_between_members_as_percent_of_their_mean_size": 140.4}}}, {"quantity": "the change of work function, in eV", "methods_and_checks": ["Plane-wave PAW DFT in VASP 6.6.1, at 0 K with no vibrations. rev-vdW-DF2 relaxed the structures, and r²SCAN+rVV10, optB88-vdW and BEEF-vdW are single points on those. These calculations missed our marks against measured monolayers, as their changes of work function are off by 69 to 87%, mostly too negative, and their energies are unchecked. A second, harder search of 55 random layers found a packing over 0.1 eV lower for 3 of them, by up to 0.3 eV (16%). It moved their changes of work function, which depend strongly on the packing, by about 0.14 eV (12%) on average, and by up to 1.6 eV."], "members": [{"member": "R = 1H,1H,2H,2H-perfluorohexyl", "rev-vdW-DF2": 0.53, "r²SCAN+rVV10": 0.6, "optB88-vdW": 0.59, "BEEF-vdW": 0.73}, {"member": "R = pentafluorophenyl", "note": "This layer is overcrowded: in rev-vdW-DF2 that of 2.68 per nm², at -1.65 eV a molecule, is lower even per area. A ring has leant over, and binds the metal through its own carbons, so its values are unlike an upright layer's, which in BEEF-vdW is often the lower.", "rev-vdW-DF2": 1.02, "r²SCAN+rVV10": 1.14, "optB88-vdW": 1.1, "BEEF-vdW": 1.27}, {"member": "R = phenyl", "note": "A ring has leant over, and binds the metal through its own carbons, so its values are unlike an upright layer's, which in BEEF-vdW is often the lower.", "rev-vdW-DF2": -1.41, "r²SCAN+rVV10": -1.34, "optB88-vdW": -1.37, "BEEF-vdW": -1.21}, {"member": "R = benzyl", "note": "A ring has leant over, and binds the metal through its own carbons, so its values are unlike an upright layer's, which in BEEF-vdW is often the lower.", "rev-vdW-DF2": -0.44, "r²SCAN+rVV10": -0.33, "optB88-vdW": -0.42, "BEEF-vdW": -0.23}, {"member": "R = 1H,1H,2H,2H-perfluorodecyl", "rev-vdW-DF2": 0.45, "r²SCAN+rVV10": 0.51, "optB88-vdW": 0.51, "BEEF-vdW": 0.66}, {"member": "R = 12,12,12-trifluorododecyl", "rev-vdW-DF2": -0.79, "r²SCAN+rVV10": -0.73, "optB88-vdW": -0.75, "BEEF-vdW": -0.61}, {"member": "R = biphenyl-4-yl", "rev-vdW-DF2": -1.42, "r²SCAN+rVV10": -1.37, "optB88-vdW": -1.38, "BEEF-vdW": -1.24}], "agreement": {"margin": 0.3, "all methods": {"on_each_member's_sign": {"agree": 6, "disagree": 0, "too_close_to_tell": 1}, "on_each_pair's_order": {"agree": 19, "disagree": 0, "too_close_to_tell": 2}}, "r²SCAN+rVV10 against rev-vdW-DF2": {"on_each_member's_sign": {"agree": 7, "disagree": 0}, "on_each_pair's_order": {"agree": 19, "disagree": 0, "too_close_to_tell": 2}, "mean_difference": 0.0771, "mean_absolute_difference_as_percent_of_the_mean_size": 8.9, "mean_absolute_difference_in_changes_between_members_as_percent_of_their_mean_size": 2.6}, "optB88-vdW against rev-vdW-DF2": {"on_each_member's_sign": {"agree": 7, "disagree": 0}, "on_each_pair's_order": {"agree": 19, "disagree": 0, "too_close_to_tell": 2}, "mean_difference": 0.0486, "mean_absolute_difference_as_percent_of_the_mean_size": 5.6, "mean_absolute_difference_in_changes_between_members_as_percent_of_their_mean_size": 1.9}, "BEEF-vdW against rev-vdW-DF2": {"on_each_member's_sign": {"agree": 6, "disagree": 0, "too_close_to_tell": 1}, "on_each_pair's_order": {"agree": 19, "disagree": 0, "too_close_to_tell": 2}, "mean_difference": 0.204, "mean_absolute_difference_as_percent_of_the_mean_size": 23.6, "mean_absolute_difference_in_changes_between_members_as_percent_of_their_mean_size": 2.3}}}]}